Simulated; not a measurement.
{"property": "segregation of a dopant, solute or vacancy to a planar fault", "host": "BAs", "host_structure": "zinc-blende", "fault": "coherent twin boundary on (1 1 1)", "guest": "Mg on a site of B, at a charge of −1", "series": ["Guests on sites of B at the coherent twin boundary on (1 1 1) in zinc-blende BAs"], "definition": "A segregation energy is that of the cell with the guest at a site, less that with it at the reference, 7.3 Å from the fault's middle. A negative one means that the fault binds the guest. The twin is a rotated one, which keeps the crystal's polarity. The cell has a uniform background of opposite charge, and no free carriers. The record is for this charge alone, which needn't be the stable one. The fault is polar: in r²SCAN an electron's potential energy steps by −0.027 eV across it, as the height rises towards the cation face. So a negative guest lies 0.027 eV higher anywhere below the fault, until free carriers screen the step. Its energies are shifted to count from the crystal on the other side, with the repeated cell's own field taken out. Every method takes r²SCAN's step, so they agree more than they otherwise would. ", "method": "r²SCAN in VASP 6.6.1, with plane waves and PAW, in a fixed periodic cell of 288 sites, in which the faults lie 17 Å apart and the guest 11.7 Å from its images. The learned potential PET-MAD, which knows no charge, relaxed 24 starts, with the guest or its neighbours pushed off each site. r²SCAN relaxed every atom, from each ideal site, shaken and without symmetry. It took the PAW files As, B and Mg, and our own optimiser moved the atoms. Any Bader charges are critic2's, on VASP's grid, and any moments are within the PAW spheres. The plane waves had a cutoff of 400 eV, with Gaussian smearing of 0.01 eV, and energies are taken to zero width. The k-mesh was 2×2×1, shifted off Γ. Each final structure was run with and without spin, unless it had closed shells and a gap of over 0.4 eV, and the lower state kept. HSE06 and PBEsol repeated the main sites as single points on r²SCAN's structures, at 400 and 400 eV. The structures were scaled by 0.998 for PBEsol, which brings the pure host to that functional's own volume. HSE06 began from r²SCAN's spin, at the one k-point (¼, ¼, ¼) and with a coarser grid for the orbitals, and its energies add r²SCAN's change from those to its own mesh and grid. There is no spin–orbit coupling, and no vibration or temperature. Neighbours are listed out to 2.53 Å, or to 1.22 times the nearest one's distance if that is more. The clean fault's and the perfect crystal's values are from smaller cells, with their own meshes and cutoffs. VASP's warning BRMIX is harmless where it comes from starting a charged cell with neutral atoms' densities.", "known_errors": "No segregation energy has been checked against a measurement. Wider or longer cells moved ten guests' energies by 0.003 eV (3%) on average, and at most by 0.019. A search with about three times the starts, and harder shakes, changed one of 32 cases drawn at random by over 0.01 eV: an interstitial H, by 0.08. None of those guests had a lone pair. Any checks and tests that are quoted were made in another program, our DFT code, on like cells. On 33 cases in semiconductors, the two programs' segregation energies differed on average by 0.005 eV (2%) in r²SCAN and 0.004 (2%) in HSE06, and at most by 0.04 of 1.5 eV.", "segregation_energy_on_the_site_nearest_the_fault's_middle_eV": {"r2SCAN": -0.085, "HSE06": -0.08, "PBEsol": -0.078}, "agreement": "The methods agree on the sign. They span 0.007, or 9% of their mean size.", "lowest_site_near_the_fault": {"height_ang": 1.74, "segregation_energy_eV": {"r2SCAN": -0.146, "HSE06": -0.136, "PBEsol": -0.139}}, "sites": [{"height_ang": -1.05, "segregation_energy_eV": {"r2SCAN": -0.085, "HSE06": -0.08, "PBEsol": -0.078}, "r2SCAN": {"without_the_guest": {"stacking": "hexagonal", "neighbours_ang": "3 As at 2.073, 1 As at 2.094"}, "neighbours_ang": "3 As at 2.350, 1 As at 2.357", "move_off_the_site_ang": 0.04, "bader_charge_e": 1.5, "gap_on_a_mesh_that_misses_the_band_edges_eV": 1.19}}, {"height_ang": 1.74, "segregation_energy_eV": {"r2SCAN": -0.146, "HSE06": -0.136, "PBEsol": -0.139}, "r2SCAN": {"without_the_guest": {"stacking": "cubic", "neighbours_ang": "1 As at 2.069, 3 As at 2.074"}, "neighbours_ang": "4 As at 2.357", "move_off_the_site_ang": 0.02, "bader_charge_e": 1.5, "gap_on_a_mesh_that_misses_the_band_edges_eV": 1.18}}, {"height_ang": -3.81, "segregation_energy_eV": {"r2SCAN": 0.072}, "r2SCAN": {"without_the_guest": {"stacking": "cubic", "neighbours_ang": "4 As at 2.073"}, "neighbours_ang": "4 As at 2.342", "move_off_the_site_ang": 0.03, "bader_charge_e": 1.5, "gap_on_a_mesh_that_misses_the_band_edges_eV": 1.21}}, {"height_ang": 4.5, "segregation_energy_eV": {"r2SCAN": 0.014}, "r2SCAN": {"without_the_guest": {"stacking": "cubic", "neighbours_ang": "4 As at 2.072"}, "neighbours_ang": "4 As at 2.346", "move_off_the_site_ang": 0.02, "bader_charge_e": 1.5, "gap_on_a_mesh_that_misses_the_band_edges_eV": 1.21}}, {"height_ang": -6.57, "segregation_energy_eV": {"r2SCAN": 0.028}, "r2SCAN": {"without_the_guest": {"stacking": "cubic", "neighbours_ang": "4 As at 2.073"}, "neighbours_ang": "4 As at 2.346", "move_off_the_site_ang": 0.01, "bader_charge_e": 1.5, "gap_on_a_mesh_that_misses_the_band_edges_eV": 1.22}}, {"height_ang": 7.27, "role": "the reference", "stands_at_eV": 0.0, "r2SCAN": {"without_the_guest": {"stacking": "cubic", "neighbours_ang": "4 As at 2.073"}, "neighbours_ang": "4 As at 2.347", "move_off_the_site_ang": 0.02, "bader_charge_e": 1.5, "gap_on_a_mesh_that_misses_the_band_edges_eV": 1.22}}], "clean_fault_r2SCAN": {"energy_mJ_per_m2": 15.7, "expansion_along_the_normal_ang": 0.021, "volume_for_each_site_ang3": 13.73}, "perfect_crystal_r2SCAN": {"space_group": "F-43m (216)", "unstrained_cell_to_which_the_indices_refer": {"a_ang": 4.787, "b_ang": 4.787, "c_ang": 4.787, "alpha": 90.0, "beta": 90.0, "gamma": 90.0}, "bulk_modulus_at_fixed_shape_and_sites_GPa": 142, "unstrained_gap_on_its_own_denser_mesh_eV": 1.4}, "structures_r2SCAN": {"about": "The atoms are those nearest the guest, in Å from it, with z along the fault's normal.", "cell_ang": [[10.154, -5.862, 0.0], [0.0, 11.725, 0.0], [0.0, 0.0, 33.204]], "at_a_height_of_-1.05_ang": ["Mg 0.000 0.000 0.000", "As 1.906 1.100 -0.824", "As 0.000 -2.201 -0.824", "As -1.906 1.100 -0.824", "As 0.000 0.000 2.357", "B -1.708 -3.002 -0.051", "B 1.708 -3.002 -0.051", "B -3.454 0.022 -0.051", "B 1.746 2.981 -0.051", "B 3.454 0.022 -0.051", "B -1.746 2.981 -0.051", "B 1.720 0.993 2.835", "B 0.000 -1.986 2.835", "B -1.720 0.993 2.835", "B 0.000 -2.011 -2.858", "B -1.741 1.006 -2.858", "B 1.742 1.006 -2.858"], "at_the_reference": ["Mg 0.000 0.000 0.000", "As 0.000 -2.203 -0.806", "As 0.000 0.000 2.347", "As 1.909 1.101 -0.806", "As -1.908 1.102 -0.806", "B -1.718 -0.992 2.823", "B 1.719 -0.992 2.823", "B 0.000 1.985 2.823", "B -1.711 -2.999 -0.033", "B 1.711 -2.999 -0.033", "B -3.453 0.018 -0.033", "B 1.743 2.982 -0.033", "B 3.454 0.018 -0.033", "B -1.742 2.982 -0.033", "B 1.741 1.005 -2.841", "B 0.000 -2.011 -2.840", "B -1.741 1.005 -2.841"]}, "run_times": ["r²SCAN relaxation of the perfect crystal, in VASP (2 atoms): 78 s on 16 vCPUs (AMD EPYC).", "r²SCAN relaxation of a fault, with single points of it and of the perfect crystal, in VASP, 2 runs (24 to 52 atoms): 210 to 814 s each on 32 vCPUs (AMD EPYC).", "a search of a guest's sites and forms on the learned potential PET-MAD (288 atoms): 138 s on 16 vCPUs (Intel Xeon).", "r²SCAN runs of the wide cell without a guest, in VASP, 2 runs (288 atoms): 1,122 to 4,587 s each on 32 vCPUs (AMD EPYC, Intel Xeon).", "r²SCAN relaxation and single point of a guest at one site, in VASP, 6 runs (288 atoms): 3,776 to 5,812 s each on 32 vCPUs (AMD EPYC, Intel Xeon).", "HSE06 single points on r²SCAN's structures, in VASP, 3 runs (288 atoms): 3,858 to 6,344 s each on 32 vCPUs (AMD EPYC, Intel Xeon).", "PBEsol search for the perfect crystal's volume, in VASP (2 atoms): 12 s on 16 vCPUs (AMD EPYC).", "PBEsol single points on r²SCAN's structures, in VASP, 3 runs (288 atoms): 460 to 521 s each on 32 vCPUs (AMD EPYC)."]}